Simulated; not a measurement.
{"formula": "RbPb2Cl5", "space_group": "P2_1/c", "property": "relaxed structure and ground state", "method": {"name": "r²SCANh", "program": "dft", "in_general": "The crystal is relaxed with density functional theory in a plane-wave PAW code, using r²SCANh, a hybrid of r²SCAN with a tenth of exact exchange, with spin. DFT starts from a learned potential's guess (PET-MAD or PET-OMat) where that lies near the starting structure, and from the starting structure too where the guess goes far. A few collinear magnetic orders are tried wherever a moment survives, and the relaxation keeps the starting symmetry unless such an order lowers it. All this is at 0 K, for perfectly ordered crystals, without zero-point energy, spin–orbit coupling, a Hubbard U or long-range dispersion forces. Here r²SCAN relaxes each crystal first and searches its magnetic orders. r²SCANh then relaxes it again on a coarser k-mesh, and its energy is corrected to the usual mesh by the change that r²SCAN shows between the two. That leaves an error of about 2 meV per atom in an insulator, and up to 20 in a metal. Where both functionals give a crystal no moments and a gap of over 0.15 eV, and r²SCAN shows that the coarser mesh displaces its structure, that is corrected in the same way.", "caveats": ["Spin–orbit coupling, which is left out, may narrow this gap. In our tests on 186 insulators with lead, pooled over methods from PBE and r²SCAN to hybrids and G₀W₀, it took 0.3 eV off the gap in the median, and up to 1.4."]}, "structure": {"cell": {"a": 9.007, "b": 8.068, "c": 12.609, "beta": 90.16}, "sites": [["Rb", "4e", 0.0106, 0.057, 0.3315], ["Pb", "4e", 0.2474, 0.5627, 0.495], ["Pb", "4e", 0.4902, 0.0004, 0.6741], ["Cl", "4e", 0.0401, 0.1791, 0.0738], ["Cl", "4e", 0.2723, 0.1479, 0.811], ["Cl", "4e", 0.272, 0.6862, 0.7187], ["Cl", "4e", 0.2852, 0.5441, 0.9979], ["Cl", "4e", 0.4574, 0.165, 0.099]], "relaxed_in": "r²SCANh", "starting_structure": "a guess, made by putting other elements into another crystal's structure, and relaxing or resizing it with learned potentials", "before_relaxation": {"space_group": "P2_1/c", "cell": {"a": 9.014, "b": 8.106, "c": 12.666, "beta": 90.12}, "sites": [["Rb", "4e", 0.0114, 0.0579, 0.3317], ["Pb", "4e", 0.2475, 0.5637, 0.4949], ["Pb", "4e", 0.4895, 0.0015, 0.6751], ["Cl", "4e", 0.0392, 0.1801, 0.0738], ["Cl", "4e", 0.2688, 0.1462, 0.8108], ["Cl", "4e", 0.2717, 0.6862, 0.7178], ["Cl", "4e", 0.2874, 0.5456, 0.9974], ["Cl", "4e", 0.4582, 0.1634, 0.1008]]}}, "values": {"volume_Å3_per_atom": 28.63, "density_g_per_cm3": 4.91, "formation_energy_eV_per_atom": -1.638, "band_gap_eV": 4.69, "least_direct_gap_eV": 4.83, "magnetic_order": "none"}, "notes_on_the_results": {"notes": ["Relaxed RbPb₂Cl₅: space group P2_1/c, 32 atoms in the primitive cell, 28.63 Å³ per atom, 4.91 g/cm³", "Neighbours: Rb has 9 Cl at 3.31 to 3.73 Å. Pb1 has 7 Cl at 2.88 to 3.19 Å. Pb2 has 7 Cl at 2.88 to 3.26 Å [1 more Cl at 3.56 Å]. Cl1 has 2 Pb at 2.88 and 2.89 Å (105° apart) and 3 Rb (1 at 3.31, 1 at 3.41 and 1 at 3.73 Å). Cl2 has 2 Pb at 2.88 Å (107° apart) and 2 Rb at 3.36 and 3.53 Å. Cl3 has 3 Pb (1 at 2.94, 1 at 3.00 and 1 at 3.26 Å) and 2 Rb at 3.34 and 3.38 Å. Cl4 has 3 Pb (1 at 2.91, 1 at 2.99 and 1 at 3.19 Å) and 2 Rb at 3.34 and 3.43 Å. Cl5 has 4 Pb at 2.88 to 3.19 Å.", "Formation energy: −1.638 eV per atom, from bcc Rb (space group Im-3m), fcc Pb (space group Fm-3m) and Cl₂ molecules.", "Magnetism: no moments.", "r²SCAN had relaxed the crystal to 28.68 Å³ per atom.", "Band gap (r²SCANh): 4.69 eV, indirect, from Γ to a point near k = (0.07, 0.4, 0.38). The least direct gap is 4.83 eV, at a point near k = (0.11, 0.28, 0.23). Spin–orbit coupling, which is left out, may narrow this gap. In our tests on 186 insulators with lead, pooled over methods from PBE and r²SCAN to hybrids and G₀W₀, it took 0.3 eV off the gap in the median, and up to 1.4. On this structure r²SCAN's gap is 4.09 eV, and its least direct gap is 4.22 eV. Here k is in the reciprocal axes of the conventional cell."]}, "run_times": {"this_calculation": ["The learned potential PET-MAD, first guess at the structure, which DFT may not use (32 atoms): 14 s on 4 vCPUs (AMD EPYC).", "r²SCAN single point, 2 runs (32 atoms): 12 s (48 k-points) and 25 s (12 k-points, spin-polarised) on 16 vCPUs.", "r²SCAN single point (32 atoms, 4 k-points): 12 s on 4 vCPUs (AMD EPYC).", "r²SCAN relaxation, 2 runs (32 atoms): 11 s (12 k-points, 5 steps) and 36 s (48 k-points, 2 steps) on 16 vCPUs.", "r²SCANh relaxation (32 atoms, 4 k-points, 5 steps): 1.9 min on 16 vCPUs (Intel Xeon).", "r²SCAN single point with band energies, 4 runs (32 atoms, 12 k-points): from 14 s (bands at 33 k-points) to 70 s (bands at 42 k-points) on 16 vCPUs, summing to 2.7 min.", "r²SCANh single point with band energies (32 atoms, 8 k-points, bands at 2 k-points): 38 s on 32 vCPUs (AMD EPYC).", "Together these used 2.0 vCPU-hours."]}}